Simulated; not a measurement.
{"series": "Pairs of Zn on a site of Ga with a defect on a site of Ga in β-Ga2O3, at the charge +1", "what_changes": "the partner", "about": "These values are gathered from the members' own records, and the series may have further members that aren't given here. A pair of members is compared in the methods that have both. The methods disagree on it if two put it in opposite orders, each by more than any stated margin, and it's otherwise too close to tell if one is within that margin. Signs are counted likewise. A percentage is null where the mean size is within the margin. Agreement between methods doesn't show that they're right.", "quantities": [{"quantity": "the relaxation volume with the Fermi level tied to the conduction band's edge, in Å³", "methods_and_checks": ["Plane-wave PAW DFT, from supercells' stresses, with each method on its own lattice. Against measurements, and as a share of their mean size, HSE06 missed the volumes of 12 dopants in Si, Ge, GaAs and diamond by 20% on average, the pressure shifts of 16 levels in Si, Ge, GaAs and InP by 19%, and the traceless dipoles of 6 defects in Si and diamond by 26%, with every clear sign right. Most of those levels' shifts are largely the band's own. No other host was checked, and so no oxide or nitride."], "members": [{"member": "Fe on a site of Ga", "HSE06": 6.5, "DD-r²SCAN": 6.6, "r²SCAN": 5.7}, {"member": "Ge on a site of Ga", "HSE06": 10.6, "DD-r²SCAN": 10.3, "r²SCAN": 9.3}, {"member": "Hf on a site of Ga", "HSE06": 19.3, "DD-r²SCAN": 19.1, "r²SCAN": 17.8}, {"member": "Si on a site of Ga", "HSE06": 6.9, "DD-r²SCAN": 6.8, "r²SCAN": 5.6}, {"member": "Sn on a site of Ga", "HSE06": 17.2, "DD-r²SCAN": 16.9, "HSEsol": 16.3}, {"member": "Ti on a site of Ga", "HSE06": 12.6, "DD-r²SCAN": 12.6, "r²SCAN": 11.6}, {"member": "Zr on a site of Ga", "HSE06": 19.6, "DD-r²SCAN": 19.5, "r²SCAN": 18.4}], "agreement": {"margin": 0.7, "all methods": {"on_each_member's_sign": {"agree": 7, "disagree": 0}, "on_each_pair's_order": {"agree": 19, "disagree": 0, "too_close_to_tell": 2}}, "DD-r²SCAN against HSE06": {"on_each_member's_sign": {"agree": 7, "disagree": 0}, "on_each_pair's_order": {"agree": 19, "disagree": 0, "too_close_to_tell": 2}, "mean_difference": -0.129, "mean_absolute_difference_as_percent_of_the_mean_size": 1.2, "mean_absolute_difference_in_changes_between_members_as_percent_of_their_mean_size": 2.7}, "r²SCAN against HSE06": {"on_each_member's_sign": {"agree": 6, "disagree": 0}, "on_each_pair's_order": {"agree": 13, "disagree": 0, "too_close_to_tell": 2}, "mean_difference": -1.18, "mean_absolute_difference_as_percent_of_the_mean_size": 9.4, "mean_absolute_difference_in_changes_between_members_as_percent_of_their_mean_size": 4.3}}}]}